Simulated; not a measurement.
{"property": "how strain changes a point defect's energies", "host": "4H-SiC", "formula": "SiC", "defect": "B on a site of Si paired with a vacancy of C", "symbol": "B_Si–v_C", "method": "Plane-wave PAW DFT, in a supercell of 400 sites with one k-point at Γ, Gaussian smearing of 0.01 eV and no symmetry, at 0 K and without vibrations, dispersion or spin–orbit coupling. Each charge starts from its own lowest site, structure and spin, which a search of many sites, rebonded shapes and random moves had found in r²SCAN and HSE06, without strain and with an older build. HSE06 relaxed the atoms to 0.005 eV/Å without strain, and to 0.01 at each strain of the series. DD-r²SCAN and r²SCAN each moved the atoms again, without strain. Each method has its own lattice and elastic constants, and its cutoff's middle is 390 eV in HSE06, 450 eV in DD-r²SCAN and 450 eV in r²SCAN. DD-r²SCAN is a dielectric-dependent global hybrid on r²SCAN, whose 15.1% of exact exchange is the inverse of r²SCAN's optical permittivity. G₀W₀ gives only the slope of the host's gap, on r²SCAN's orbitals and lattice and among 6×6×2 k-points. Each relaxed cell was searched for lower electronic states, with an open shell's net spin held. A strained one starts from the unstrained structure and magnetic order, so another form may come lower under strain. Dipoles come from the stress less the perfect supercell's, averaged over the defect's own symmetry. Charged formation energies have Kumagai and Oba's correction, with r²SCAN's static permittivity and its slope in the strain. Their dipoles take the band edge's own slope, in place of the program's estimated offset.", "known_error": "Against measurements, and as a share of their mean size, HSE06 missed the volumes of 12 dopants in Si, Ge, GaAs and diamond by 20% on average, the pressure shifts of 16 levels in Si, Ge, GaAs and InP by 19%, and the traceless dipoles of 6 defects in Si and diamond by 26%, with every clear sign right. Most of those levels' shifts are largely the band's own. No other host was checked, and so no oxide or nitride.", "definitions": "Strain and stress are positive in tension. The conventional cell's a lies along x and its b in the plane of x and y, and tensors are listed as xx, yy, zz, yz, xz and xy. The elastic dipole is minus the formation energy's slope in the strain, with the atoms' chemical potentials fixed. The relaxation volume is that energy's slope in the pressure, where 1 Å³ is 6.24 meV/GPa. It's the crystal's change of volume at a fixed number of sites. An atom's listed neighbours are only its nearest, and may leave out bonds that are over about a tenth longer. So these volumes and the series leave out the new site that a vacancy's atom may take elsewhere, which its formation volume and enthalpy would include. A charged defect's values depend on where its electrons go, and have the Fermi level tied to the valence band's top unless they name the conduction band. Where a strain splits either edge, dipoles and slopes take its mean, while the series takes the highest valence state and the lowest conduction one. Under biaxial strain the crystal is a film on the named plane with a free face, and under uniaxial stress a bar along the named direction with free sides, both by linear elasticity. Slopes are for the printed orientation under each equivalent plane or direction. The series takes at each sign the one that lowers the energy most, as if the defect could turn. Each charge is oriented and turned by itself, so the difference of two charges' printed slopes needn't be a level's. The values hold only for the printed form and its copies under the host's symmetry. Any form on an unlike site or along an unlike bond (basal instead of along c, or the reverse) wasn't strained, though it can lie close in energy and have slopes of the other sign.", "notes": [], "host_crystal": {"space_group": "P6_3mc", "a_b_c_Å": {"HSE06": [3.073, 3.073, 10.056], "DD-r²SCAN": [3.069, 3.069, 10.048], "r²SCAN": [3.078, 3.078, 10.077]}, "volume_per_atom_Å3": {"HSE06": 10.28, "DD-r²SCAN": 10.25, "r²SCAN": 10.33}, "bulk_modulus_GPa": {"HSE06": 233, "DD-r²SCAN": 235, "r²SCAN": 227}, "elastic_constants_in_HSE06_GPa": {"C11": 528, "C12": 115, "C13": 58, "C33": 577, "C44": 171, "C66": 207}, "band_gap_eV": {"HSE06": 3.15, "DD-r²SCAN": 3.51, "r²SCAN": 2.61}, "gap_under_pressure_meV_per_GPa": {"HSE06": 2.4, "DD-r²SCAN": 3.0, "r²SCAN": 2.2, "G₀W₀": 4.4}, "dipole_to_add_per_unit_charge_for_the_conduction_band_in_HSE06_eV": [-2.6, -2.6, 6.7, 0.0, 0.0, 0.0]}, "states": [{"charge": 1, "net_spin_μB": 0, "structure_in_HSE06": {"point_group_within_0.1_Å": "3m", "in_words": "One B has 3 C at 1.63 Å, and lies 0.46 Å from a site of Si, which in the perfect crystal has 4 neighbours at a mean 1.89 Å. A site of C, which in the perfect crystal has 4 neighbours at a mean 1.88 Å, is empty, with 3 Si at 1.92 Å and 1 B at 2.35 Å from its middle.", "nearest_atoms_Å": ["B 0.00 0.00 -1.17", "C 1.41 -0.81 -1.33", "C 0.00 1.62 -1.33", "C -1.41 -0.81 -1.33", "Si 0.00 1.79 1.84", "Si -1.55 -0.90 1.84", "Si 1.55 -0.90 1.84"]}, "Bader_charges_and_volumes_in_HSE06": "B +1.87 e and 3.5 Å³; the perfect host's C -2.87 e and 16.3 Å³; the perfect host's Si +2.87 e and 4.3 Å³", "elastic_dipole_eV": {"HSE06": [-14.3, -14.3, -0.6, 0.0, 0.0, 0.0], "DD-r²SCAN": [-14.1, -14.1, -0.2, 0.0, 0.0, 0.0], "r²SCAN": [-13.4, -13.4, 0.0, 0.0, 0.0, 0.0]}, "relaxation_volume_Å3": {"HSE06": -6.7, "DD-r²SCAN": -6.4, "r²SCAN": -6.3}, "relaxation_volume_with_the_Fermi_level_at_the_conduction_band_Å3": {"HSE06": -6.3, "DD-r²SCAN": -5.9, "r²SCAN": -5.9}, "slopes_of_the_formation_energy": {"meV_per_%_of_biaxial_strain": {"(0 0 1)": {"HSE06": 284, "DD-r²SCAN": 282, "r²SCAN": 269}}, "meV_per_%_of_strain_under_uniaxial_stress": {"[1 0 0], [1 1 0], [0 1 0]": {"HSE06": 112, "DD-r²SCAN": 112, "r²SCAN": 107}}}}, {"charge": 0, "net_spin_μB": 1, "structure_in_HSE06": {"point_group_within_0.04_Å": "m", "in_words": "One B has 3 C at 1.63 to 1.64 Å, and lies 0.45 Å from a site of Si, which in the perfect crystal has 4 neighbours at a mean 1.88 Å. A site of C, which in the perfect crystal has 4 neighbours at a mean 1.88 Å, is empty, with 2 Si at 1.79 Å, 1 Si at 1.96 Å and 1 B at 2.33 Å from its middle. The largest moments, in μB, are 0.32 on Si, 0.10 on Si and 0.10 on Si.", "nearest_atoms_Å": ["B 0.00 1.10 0.39", "C -1.40 1.53 -0.32", "C 1.40 1.53 -0.32", "C 0.00 0.71 1.98", "Si -1.39 -2.03 0.25", "Si 1.39 -2.03 0.26", "Si 0.00 -1.12 -2.35"]}, "Bader_charges_and_volumes_in_HSE06": "B +1.87 e and 3.4 Å³", "elastic_dipole_eV": {"HSE06": [-22.2, -2.3, -4.2, 3.2, 0.0, 0.0], "DD-r²SCAN": [-22.1, -1.8, -3.8, 3.1, 0.0, 0.0], "r²SCAN": [-21.3, -1.8, -3.8, 3.1, 0.0, 0.0]}, "relaxation_volume_Å3": {"HSE06": -6.6, "DD-r²SCAN": -6.3, "r²SCAN": -6.3}, "slopes_of_the_formation_energy": {"meV_per_%_of_biaxial_strain": {"(0 0 1)": {"HSE06": 237, "DD-r²SCAN": 232, "r²SCAN": 224}}, "meV_per_%_of_strain_under_uniaxial_stress": {"[1 0 0]": {"HSE06": 214, "DD-r²SCAN": 215, "r²SCAN": 206}, "[1 1 0], [0 1 0]": {"HSE06": 34, "DD-r²SCAN": 31, "r²SCAN": 31}}}}, {"charge": -1, "net_spin_μB": 0, "structure_in_HSE06": {"point_group_within_0.1_Å": "1", "in_words": "One B has 3 C at 1.62 to 1.64 Å, and lies 0.46 Å from a site of Si, which in the perfect crystal has 4 neighbours at a mean 1.88 Å. A site of C, which in the perfect crystal has 4 neighbours at a mean 1.88 Å, is empty, with 1 Si at 1.59 Å, 2 Si at 1.81 to 1.89 Å and 1 B at 2.34 Å from its middle. The host's other largest moves are Si by 0.34 Å.", "nearest_atoms_Å": ["B 0.00 1.10 0.39", "Si 1.21 -1.97 0.18", "C -1.40 1.53 -0.32", "C 1.40 1.53 -0.32", "C -0.01 0.71 1.98", "Si -1.35 -2.06 0.34", "Si 0.09 -1.14 -2.27"]}, "Bader_charges_and_volumes_in_HSE06": "B +1.88 e and 3.4 Å³", "elastic_dipole_eV": {"HSE06": [-26.0, -5.5, 2.4, 3.5, -5.1, 2.4], "DD-r²SCAN": [-25.7, -4.9, 2.6, 3.7, -5.9, 2.8], "r²SCAN": [-25.4, -4.9, 2.8, 3.6, -5.1, 2.5]}, "relaxation_volume_Å3": {"HSE06": -6.7, "DD-r²SCAN": -6.3, "r²SCAN": -6.4}, "relaxation_volume_with_the_Fermi_level_at_the_conduction_band_Å3": {"HSE06": -7.0, "DD-r²SCAN": -6.8, "r²SCAN": -6.8}, "slopes_of_the_formation_energy": {"meV_per_%_of_biaxial_strain": {"(0 0 1)": {"HSE06": 320, "DD-r²SCAN": 311, "r²SCAN": 308}}, "meV_per_%_of_strain_under_uniaxial_stress": {"[1 0 0]": {"HSE06": 251, "DD-r²SCAN": 249, "r²SCAN": 246}, "[1 1 0]": {"HSE06": 39, "DD-r²SCAN": 32, "r²SCAN": 36}, "[0 1 0]": {"HSE06": 90, "DD-r²SCAN": 91, "r²SCAN": 87}}}}], "levels": [{"transition": "(+1/0)", "notes": ["These charges' lowest forms are different centres, on unlike sites, along unlike axes or with their parts exchanged. So this level and its shifts hold only if the defect can move from one to the other."], "above_the_valence_band_eV": {"HSE06": 2.18, "DD-r²SCAN": 2.28, "r²SCAN": 1.76}, "growth_of_its_distance_from_the_valence_band_meV_per_GPa": {"HSE06": 1, "DD-r²SCAN": 1, "r²SCAN": 0}, "growth_of_its_distance_from_the_conduction_band_meV_per_GPa": {"HSE06": 2, "DD-r²SCAN": 2, "r²SCAN": 2}}, {"transition": "(0/-1)", "above_the_valence_band_eV": {"HSE06": 2.66, "DD-r²SCAN": 2.88, "r²SCAN": 2.29}, "growth_of_its_distance_from_the_valence_band_meV_per_GPa": {"HSE06": 0, "DD-r²SCAN": 0, "r²SCAN": -1}, "growth_of_its_distance_from_the_conduction_band_meV_per_GPa": {"HSE06": 3, "DD-r²SCAN": 3, "r²SCAN": 3}}], "agreement_of_the_methods": "Each of the defect's volumes and slopes has 3 methods. Of the 14 that aren't close to zero, they agree on every sign, and their range is a median 5% of the largest size.", "series_in_HSE06": {"hydrostatic_pressure": {"volume_change_%": [-1.5, 0.0, 1.5], "pressure_GPa": [3.6, 0.0, -3.38], "band_gap_eV": [3.154, 3.146, 3.137], "charge_+1": {"change_in_formation_energy_meV": [-152, 0, 137], "the_same_at_the_conduction_band_meV": [-144, 0, 128], "mean_distance_from_B_to_its_3_nearest_C_Å": [1.624, 1.632, 1.64], "mean_distance_from_an_empty_site_of_C_to_its_neighbours_Å": [2.003, 2.024, 2.044]}, "charge_0": {"change_in_formation_energy_meV": [-151, 0, 135], "mean_distance_from_B_to_its_3_nearest_C_Å": [1.622, 1.63, 1.638], "mean_distance_from_an_empty_site_of_C_to_its_neighbours_Å": [1.95, 1.969, 1.989]}, "charge_-1": {"change_in_formation_energy_meV": [-153, 0, 138], "mean_distance_from_B_to_its_3_nearest_C_Å": [1.622, 1.63, 1.638], "mean_distance_from_an_empty_site_of_C_to_its_neighbours_Å": [1.89, 1.906, 1.923]}, "(+1/0)_between_different_centres_above_the_valence_band_eV": [2.185, 2.184, 2.182], "(0/-1)_above_the_valence_band_eV": [2.657, 2.659, 2.662]}, "biaxial_strain_on_(0 0 1)": {"strain_%": [-2.0, -1.0, 0.0, 1.0, 2.0], "stress_GPa": [-13.71, -6.58, 0.0, 6.06, 11.62], "volume_change_per_unit_strain": 1.8, "band_gap_eV": [2.986, 3.073, 3.146, 3.145, 3.042], "rise_of_the_valence_top_beyond_its_mean_slope_meV": [14, 3, 0, 62, 158], "charge_+1": {"change_in_formation_energy_meV": [-639, -301, 0, 324, 640], "the_same_at_the_conduction_band_meV": [-799, -374, 0, 323, 536], "mean_distance_from_B_to_its_3_nearest_C_Å": [1.603, 1.617, 1.632, 1.647, 1.662], "mean_distance_from_an_empty_site_of_C_to_its_neighbours_Å": [1.983, 2.003, 2.024, 2.046, 2.068]}, "charge_0": {"change_in_formation_energy_meV": [-566, -260, 0, 214, 384], "mean_distance_from_B_to_its_3_nearest_C_Å": [1.615, 1.622, 1.63, 1.638, 1.645], "mean_distance_from_an_empty_site_of_C_to_its_neighbours_Å": [1.923, 1.946, 1.969, 1.993, 2.017]}, "charge_-1": {"change_in_formation_energy_meV": [-788, -362, 0, 226, 354], "mean_distance_from_B_to_its_3_nearest_C_Å": [1.615, 1.622, 1.63, 1.637, 1.645], "mean_distance_from_an_empty_site_of_C_to_its_neighbours_Å": [1.873, 1.893, 1.906, 1.921, 1.937]}, "(+1/0)_between_different_centres_above_the_valence_band_eV": [2.256, 2.225, 2.184, 2.074, 1.928], "(0/-1)_above_the_valence_band_eV": [2.437, 2.557, 2.659, 2.672, 2.629]}, "uniaxial_stress_along_[1 0 0]_unless_another_is_named": {"strain_%": [-1.0, 0.0, 1.0], "stress_GPa": [-5.12, 0.0, 4.87], "volume_change_per_unit_strain": 0.71, "band_gap_eV": [3.04, 3.146, 3.068], "rise_of_the_valence_top_beyond_its_mean_slope_meV": [55, 0, 50], "charge_+1": {"change_in_formation_energy_meV": [-67, 0, 152], "the_same_at_the_conduction_band_meV": [-173, 0, 74], "mean_distance_from_B_to_its_3_nearest_C_Å": [1.626, 1.632, 1.638], "mean_distance_from_an_empty_site_of_C_to_its_neighbours_Å": [2.015, 2.024, 2.033]}, "charge_0": {"direction": ["[1 0 0]", null, "[1 1 0]"], "change_in_formation_energy_meV": [-222, 0, 24], "mean_distance_from_B_to_its_3_nearest_C_Å": [1.624, 1.63, 1.632], "mean_distance_from_an_empty_site_of_C_to_its_neighbours_Å": [1.962, 1.969, 1.979]}, "charge_-1": {"direction": ["[1 0 0]", null, "[1 1 0]"], "change_in_formation_energy_meV": [-325, 0, -24], "mean_distance_from_B_to_its_3_nearest_C_Å": [1.624, 1.63, 1.632], "mean_distance_from_an_empty_site_of_C_to_its_neighbours_Å": [1.909, 1.906, 1.911]}, "(+1/0)_between_different_centres_above_the_valence_band_eV": [2.028, 2.184, 2.056], "(0/-1)_above_the_valence_band_eV": [2.557, 2.659, 2.611]}}, "run_times": ["HSE06 relaxation and search for lower states of the perfect supercell, in the DFT code (400 atoms): 36 s on one H200.", "HSE06 relaxation and search for lower states, in the DFT code, 3 runs (399 atoms): 30 to 39 s each on one H200.", "HSE06 relaxations and searches for lower states under strain of the perfect supercell, in the DFT code, 3 runs (400 atoms): 63 to 113 s each on one H200.", "HSE06 relaxations and searches for lower states under strain, in the DFT code, 3 runs (399 atoms): 180 to 223 s each on one H200.", "HSE06 relaxations and searches for lower states under strain of the perfect supercell, in the DFT code (400 atoms): 61 s on one H100.", "DD-r²SCAN relaxation and search for lower states of the perfect supercell, in the DFT code (400 atoms): 45 s on one H100.", "DD-r²SCAN relaxation and search for lower states, in the DFT code, 3 runs (399 atoms): 42 to 52 s each on one H200.", "r²SCAN relaxation and search for lower states of the perfect supercell, in the DFT code (400 atoms): 122 s on 16 vCPUs (AMD EPYC).", "r²SCAN relaxation and search for lower states, in the DFT code, 3 runs (399 atoms): 144 to 279 s each on 16 vCPUs (AMD EPYC)."]}